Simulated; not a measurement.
{"formula": "KYP2S6", "space_group": "P-1", "property": "elastic stiffness", "method": {"name": "r²SCAN, from the stresses under strains of about 1% with the atoms relaxed, at 0 K", "program": "dft", "known_error": "In our tests of r²SCAN on semiconductors and insulators without moments, the bulk modulus was typically 6% from the measured one (167 crystals), and the shear modulus 4%, mostly too high (57)."}, "notes": ["The constants are the independent ones, in Voigt's notation, with x along a and y in the plane of a and b.", "The first three moduli are a polycrystal's, as Hill's means of Reuss's and Voigt's bounds, and they give the sound speeds and the Debye temperature. The hydrostatic bulk modulus is a single crystal's, in the limit of zero pressure. The minimum conductivity is Cahill's estimate of what vibrations alone would carry in the same solid fully disordered, at high temperature, and isn't the crystal's.", "An elastically stable crystal can still have unstable vibrations.", "The remaining notes are on the crystal's structure and ground state.", "The gap in r²SCAN is typically 20 to 30% too narrow, by our tests."], "caution": "Some of these results are doubtful; see the notes after them.", "values": {"bulk_modulus_GPa": 25.0, "shear_modulus_GPa": 12.1, "young_modulus_GPa": 31.3, "poisson_ratio": 0.29, "elastically_stable": true, "elastic_constants_GPa": {"C11": 46.2, "C12": 17.2, "C13": 18.8, "C22": 44.8, "C23": 21.5, "C33": 30.9, "C44": 23.2, "C55": 14.7, "C66": 14.0, "C14": -5.4, "C15": 2.9, "C16": 1.6, "C24": -6.6, "C25": 3.2, "C26": -4.4, "C34": -5.4, "C35": -7.1, "C36": 1.5, "C45": -0.6, "C46": -0.6, "C56": -3.6}, "density_g_per_cm3": 2.64, "hydrostatic_bulk_modulus_GPa": 23.7, "bulk_modulus_bounds_GPa": [23.7, 26.3], "shear_modulus_bounds_GPa": [9.5, 14.7], "universal_anisotropy_index": 2.8, "bulk_over_shear_modulus": 2.07, "young_moduli_along_x_y_z_GPa": [30.3, 23.7, 11.9], "linear_compressibilities_along_x_y_z_per_TPa": [8.94, 7.58, 25.7], "longitudinal_sound_speed_km_per_s": 3.95, "transverse_sound_speed_km_per_s": 2.14, "mean_sound_speed_km_per_s": 2.39, "debye_temperature_K": 247, "minimum_lattice_thermal_conductivity_W_per_m_K": 0.55}, "structure": {"cell": {"a": 7.116, "b": 7.31, "c": 9.282, "alpha": 86.38, "beta": 88.01, "gamma": 89.61}, "sites": [["K", "2i", 0.0258, 0.097, 0.2457], ["Y", "2i", 0.4684, 0.6184, 0.2412], ["P", "2i", 0.1512, 0.5274, 0.5263], ["P", "2i", 0.4425, 0.8908, 0.9352], ["S", "2i", 0.16, 0.5043, 0.7441], ["S", "2i", 0.2139, 0.7769, 0.4343], ["S", "2i", 0.2131, 0.7916, 0.0491], ["S", "2i", 0.3217, 0.3373, 0.4376], ["S", "2i", 0.3585, 0.3124, 0.0513], ["S", "2i", 0.406, 0.0133, 0.7383]], "relaxed_in": "r²SCAN", "starting_structure": "a guess, made by putting other elements into another crystal's structure, and relaxing or resizing it with learned potentials"}, "ground_state": {"method": "r²SCAN", "program": "dft", "energy_above_hull_meV_per_atom": 0, "magnetic_order": "none"}, "notes_on_the_results": {"notes": ["The crystal is so anisotropic that its polycrystal's shear modulus, and what follows from that, is only a rough guide."]}, "run_times": {"this_property": ["r²SCAN relaxation in a fixed cell for the elastic constants, 13 runs (20 atoms, 48 k-points): from 18 s (3 steps) to 39 s (7 steps) on 16 vCPUs (Intel Xeon), summing to 6.2 min."]}}